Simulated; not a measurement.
{"material": "Ccce AuSn₄(001) on P4₂/mnm TiO₂(110)", "family": "metals on semiconductors and insulators", "design": {"substrate": "TiO2", "film": "AuSn4", "fit": 1}, "method": "One abrupt interface between two stoichiometric slabs in vacuum, at 0 K, with the film strained to the substrate. Each crystal was relaxed beforehand in r²SCAN+rVV10 in VASP. The learned potential PET-MAD ranked its faces and endings, and with D3 chose the arrangement, and but for a ferromagnet set the film's thinning and inner displacements and each slab's far face, which DFT holds as they are. r²SCAN+rVV10 in our DFT code (PAW, 480 eV, dipole correction) relaxed up to 6 Å on each side of the interface, and the same atoms of each slab alone, for up to three pairs of endings. The values are those of the pair with the highest work of separation less what its two cuts cost in the potential. Band edges are those of the unstrained bulk crystals in HSE06, plus any spin–orbit shift from r²SCAN in VASP, lined up by the atoms' potentials in each slab's middle, and followed to the interface along any field there.", "check_against_measurements": {"summary": "The barriers were compared with published measurements on 249 pairs, whatever face was measured and with a pair's two barriers related by its measured gap, and were 0.45 eV off for electrons and 0.53 for holes (root mean square), with the largest misses on wide gaps. Their differences between two substrates under one metal beat predicting none, though for electrons only narrowly without the gaps of over 5 eV, but those between two metals on one substrate didn't: they were 0.44 eV off against 0.38, though 70% of those measured at 0.2 eV or more had the right sign. The works were compared with those of 62 pairs, mostly from liquid drops on ceramics or glass and then raised by 28% (the median by which the solid metals' calculated surface energies exceed their liquids' measured surface tensions), and were 0.76 J/m² too high on average, most of all on nitrides, SiC and diamond, and their differences were worse than predicting none (1.04 against 0.54 J/m²). The dipole is unchecked. Where two metals' barriers were calculated to differ by 0.65 eV or more, the measured difference was typically a third of that, so a ranking of metals is the calculation's, and may not hold in real contacts. The 25 electron barriers that were calculated at 0.6 eV or less, with 1.5 eV or more for holes, were 0.5 eV too low on average. About a fifth of the library was added after this comparison: most of its magnets, ordered alloys and semimetals, every crystal of over 24 atoms, and those with Pr, Nd or a noble gas. Eleven electron barriers with those metals, seven of them Cr's, were then 0.77 eV off, or 0.43 without Cr on BN, which was 2.2 eV too low. Three more were stopped unfinished.", "properties": {"electron barrier": {"bar": "missed, with an error in a change of substrate of 0.63 eV, against a bar of 0.40 and 1.31 for predicting no change", "least_change_taken_as_resolved": "0.65 eV"}, "hole barrier": {"bar": "missed, with an error in a change of substrate of 0.80 eV, against a bar of 0.40 and 1.71 for predicting no change", "least_change_taken_as_resolved": "0.8 eV"}}, "failed": {"a barrier's change between two metals on one substrate": "an error of 0.44 eV, against a bar of 0.40 and 0.38 for predicting no change", "work of separation": "an error in a change of 1.04 J/m², against a bar of 0.45 and 0.54 for predicting no change"}}, "known_limit": "Against measurements of liquid metals on crystals with a gap, this method's works of separation did worse than predicting no change. They are those of ideal, clean faces, and can be many times the measured ones, above all on diamond, SiC and nitrides.", "warnings": ["Nothing tests whether the two crystals would react, or whether this interface could be grown. Other faces, endings or oxygen contents can give very different values."], "caution": "Some of these results are doubtful; see the notes after them.", "substrate": {"formula": "TiO2", "space_group": "P4_2/mnm", "lattice_lengths_A": [4.587, 4.587, 2.957], "face": "(110)", "cells_in_the_ending": 1, "outer_planes_before_relaxing": "O, Ti₂O₂ at 1.3 Å, O at 2.5 Å", "hse06_gap_eV": 3.37, "spin_orbit_coupling_included": false, "bare_ionisation_energy_eV": 8.06, "bare_electron_affinity_eV": 4.69}, "film": {"formula": "AuSn4", "space_group": "Ccce", "lattice_lengths_A": [6.533, 11.803, 6.516], "face": "(001)", "cells_in_the_ending": 1, "outer_planes_before_relaxing": "Sn₂, Au at 1.1 Å, Sn₂ at 2.2 Å", "bare_work_function_eV": 4.27}, "fit": "2 cells of AuSn₄(001) on 4 of TiO₂(110), with [100] along [1-10], in 76.7 Å² and 184 atoms; the film is strained by +0.2% and −0.7% in the plane and +0.3% along its normal", "values": {"electron_barrier_eV": 0.43, "hole_barrier_eV": 2.94, "work_of_separation_J_per_m2": 0.55, "shortest_distance_across_A": 2.18, "interface_dipole_eV": -0.84}, "standard_errors": {"electron_barrier_eV": 0.2, "hole_barrier_eV": 0.2}, "definitions": {"electron_barrier_eV": "The substrate's conduction edge less the Fermi level.", "hole_barrier_eV": "The Fermi level less the substrate's valence edge.", "work_of_separation_J_per_m2": "The energy to part the interface into two relaxed slabs, with the film still strained.", "shortest_distance_across_A": "The shortest distance between an atom of the substrate and one of the film.", "interface_dipole_eV": "How far joining raises the film's levels against the substrate's, from where a common vacuum level puts them.", "standard_errors": "Rough allowances for tied endings, a field in a slab or charge in r²SCAN's bands. They aren't statistical, and leave out the method's own error."}, "search": ["the learned potential PET-MAD, with D3's dispersion, relaxed 32 placings, and has a work of separation of 0.74 J/m² for this one", "TiO₂ ends, before relaxing and in one cell of its face, in O, Ti₂O₂ at 1.3 Å, O at 2.5 Å", "AuSn₄ ends, before relaxing and in one cell of its face, in Sn₂, Au at 1.1 Å, Sn₂ at 2.2 Å"], "other_endings": [], "bonding": "shortest distance across 2.18 Å (Sn–O, the film's atom first); contacts within 1.17 times their covalent radii and 0.7 Å of both atoms' shortest: Sn–O 5.2 per nm² at 2.18–2.37 Å", "structure": {"cell_A": [[0.0, 6.488, 0.0], [-11.83, 0.0, 0.0], [0.0, 0.0, 46.08]], "symbols": "O Ti Ti O O O O Ti Ti O O O O Ti Ti O O O O Ti Ti O O O O Ti Ti O O O O Ti Ti O O O O Ti Ti O O O O Ti Ti O O O O Ti Ti O O O O Ti Ti O O O O Ti Ti O O O O Ti Ti O O O O Ti Ti O O O O Ti Ti O O O O Ti Ti O O O O Ti Ti O O O O Ti Ti O O O O Ti Ti O O O O Ti Ti O O O O Ti Ti O O O O Ti Ti O O O O Ti Ti O O O O Ti Ti O O O O Ti Ti O O O Sn Sn Au Sn Sn Sn Sn Au Sn Sn Sn Sn Au Sn Sn Sn Sn Au Sn Sn Sn Sn Au Sn Sn Sn Sn Au Sn Sn Sn Sn Au Sn Sn Sn Sn Au Sn Sn", "substrate_atoms": 144, "positions_from_the_learned_potential_A": [[-8.86, 6.48, 6.92], [-8.87, 3.24, 8.38], [-7.38, 0.0, 7.99], [-7.39, 2.03, 8.05], [-7.39, 4.46, 8.06], [-8.87, 0.0, 9.46], [-8.87, 3.24, 10.18], [-8.86, 6.49, 11.31], [-7.39, 3.24, 11.54], [-7.39, 5.19, 11.42], [-7.39, 1.3, 11.42], [-8.87, 3.24, 12.71], [-8.87, 0.0, 13.42], [-8.87, 3.24, 14.69], [-7.39, 0.0, 14.69], [-7.39, 1.97, 14.69], [-7.39, 4.51, 14.69], [-8.87, 0.0, 15.96], [-8.87, 3.24, 16.66], [-8.87, 0.0, 17.93], [-7.39, 3.24, 17.93], [-7.39, 5.22, 17.93], [-7.39, 1.27, 17.93], [-8.87, 3.24, 19.2], [-8.87, 0.0, 19.9], [-8.87, 3.27, 21.17], [-7.39, 0.05, 21.07], [-7.4, 1.96, 21.2], [-7.4, 4.53, 21.18], [-8.88, 6.47, 22.44], [-8.88, 3.27, 23.17], [-8.88, 6.47, 24.23], [-7.37, 3.25, 24.48], [-7.4, 5.25, 24.61], [-7.41, 1.23, 24.52], [-8.89, 3.16, 25.73], [-5.9, 6.48, 6.92], [-5.91, 3.24, 8.38], [-4.42, 0.0, 7.99], [-4.43, 2.03, 8.05], [-4.43, 4.46, 8.06], [-5.91, 0.0, 9.46], [-5.91, 3.24, 10.18], [-5.9, 6.49, 11.31], [-4.44, 3.24, 11.54], [-4.44, 5.19, 11.42], [-4.44, 1.3, 11.42], [-5.91, 3.24, 12.71], [-5.91, 0.0, 13.42], [-5.91, 3.24, 14.69], [-4.44, 0.0, 14.69], [-4.44, 1.97, 14.69], [-4.44, 4.51, 14.69], [-5.91, 0.0, 15.96], [-5.91, 3.24, 16.66], [-5.91, 0.0, 17.93], [-4.44, 3.24, 17.93], [-4.44, 5.22, 17.93], [-4.44, 1.27, 17.93], [-5.91, 3.24, 19.2], [-5.91, 0.0, 19.9], [-5.91, 3.29, 21.17], [-4.44, 0.04, 21.09], [-4.44, 1.96, 21.19], [-4.43, 4.53, 21.2], [-5.92, 6.48, 22.44], [-5.93, 3.26, 23.16], [-5.92, 6.47, 24.25], [-4.42, 3.24, 24.46], [-4.45, 5.25, 24.53], [-4.42, 1.23, 24.54], [-5.91, 3.14, 25.7], [-2.95, 6.48, 6.92], [-2.95, 3.24, 8.38], [-1.46, 0.0, 7.99], [-1.47, 2.03, 8.05], [-1.47, 4.46, 8.06], [-2.96, 0.0, 9.46], [-2.96, 3.24, 10.18], [-2.95, 6.49, 11.31], [-1.48, 3.24, 11.54], [-1.48, 5.19, 11.42], [-1.48, 1.3, 11.42], [-2.96, 3.24, 12.71], [-2.96, 0.0, 13.42], [-2.96, 3.24, 14.69], [-1.48, 0.0, 14.69], [-1.48, 1.97, 14.69], [-1.48, 4.51, 14.69], [-2.96, 0.0, 15.96], [-2.96, 3.24, 16.66], [-2.96, 0.0, 17.93], [-1.48, 3.24, 17.93], [-1.48, 5.22, 17.93], [-1.48, 1.27, 17.93], [-2.96, 3.24, 19.2], [-2.96, 0.0, 19.9], [-2.95, 3.26, 21.16], [-1.49, 6.48, 21.07], [-1.48, 1.96, 21.18], [-1.48, 4.53, 21.2], [-2.95, 0.0, 22.44], [-2.94, 3.22, 23.16], [-2.95, 0.01, 24.25], [-1.49, 3.24, 24.49], [-1.46, 5.25, 24.52], [-1.48, 1.23, 24.61], [-2.96, 3.34, 25.69], [-11.82, 6.48, 6.92], [-11.83, 3.24, 8.38], [-10.33, 0.0, 7.99], [-10.35, 2.03, 8.05], [-10.34, 4.46, 8.06], [-11.83, 0.0, 9.46], [-11.83, 3.24, 10.18], [-11.82, 6.49, 11.31], [-10.35, 3.24, 11.54], [-10.35, 5.19, 11.42], [-10.35, 1.3, 11.42], [0.0, 3.24, 12.71], [0.0, 0.0, 13.42], [0.0, 3.24, 14.69], [-10.35, 0.0, 14.69], [-10.35, 1.97, 14.69], [-10.35, 4.51, 14.69], [0.0, 0.0, 15.96], [0.0, 3.24, 16.66], [0.0, 0.0, 17.93], [-10.35, 3.24, 17.93], [-10.35, 5.22, 17.93], [-10.35, 1.27, 17.93], [0.0, 3.24, 19.2], [0.0, 0.0, 19.9], [-11.82, 3.22, 21.18], [-10.35, 0.0, 21.06], [-10.35, 1.96, 21.19], [-10.36, 4.53, 21.19], [-11.83, 0.01, 22.44], [-11.83, 3.21, 23.17], [-11.82, 0.01, 24.23], [-10.34, 3.25, 24.47], [-10.36, 5.25, 24.56], [-10.35, 1.23, 24.56], [-11.81, 3.32, 25.73], [-3.0, 1.99, 39.13], [-11.71, 1.24, 39.16], [-4.41, 6.49, 37.91], [-2.85, 4.26, 37.21], [-0.06, 5.47, 37.22], [-2.83, 1.16, 35.95], [-0.08, 2.08, 35.96], [-4.41, 3.24, 34.92], [-2.86, 5.42, 33.85], [-0.05, 4.31, 33.86], [-2.85, 2.18, 32.75], [-0.05, 1.07, 32.76], [-4.41, 6.48, 31.71], [-2.75, 4.44, 30.67], [-11.83, 5.42, 30.71], [-2.86, 1.0, 29.4], [-0.04, 2.2, 29.37], [-4.43, 3.24, 28.88], [-3.1, 4.98, 27.29], [-0.16, 4.51, 27.52], [-8.92, 5.24, 39.13], [-5.79, 4.48, 39.16], [-10.33, 3.24, 37.91], [-8.77, 1.01, 37.21], [-5.98, 2.23, 37.22], [-8.75, 4.41, 35.95], [-6.0, 5.32, 35.96], [-10.33, 6.49, 34.92], [-8.77, 2.18, 33.85], [-5.97, 1.07, 33.86], [-8.77, 5.42, 32.75], [-5.97, 4.31, 32.76], [-10.33, 3.24, 31.63], [-8.83, 1.06, 30.7], [-6.08, 2.05, 30.69], [-8.8, 4.29, 29.37], [-5.98, 5.49, 29.4], [-10.34, 6.48, 28.54], [-8.72, 1.98, 27.52], [-5.79, 1.54, 27.28]], "relaxed_positions_A": [[-8.86, 6.48, 6.92], [-8.87, 3.24, 8.38], [-7.38, 0.0, 7.99], [-7.39, 2.03, 8.05], [-7.39, 4.46, 8.06], [-8.87, 0.0, 9.46], [-8.87, 3.24, 10.18], [-8.86, 6.49, 11.31], [-7.39, 3.24, 11.54], [-7.39, 5.19, 11.42], [-7.39, 1.3, 11.42], [-8.87, 3.24, 12.71], [-8.87, 0.0, 13.42], [-8.87, 3.24, 14.69], [-7.39, 0.0, 14.69], [-7.39, 1.97, 14.69], [-7.39, 4.51, 14.69], [-8.87, 0.0, 15.96], [-8.87, 3.24, 16.66], [-8.87, 0.0, 17.93], [-7.39, 3.24, 17.93], [-7.39, 5.22, 17.93], [-7.39, 1.27, 17.93], [-8.87, 3.24, 19.2], [-8.87, 0.0, 19.9], [-8.88, 3.24, 21.2], [-7.38, -0.01, 21.1], [-7.4, 1.96, 21.19], [-7.39, 4.53, 21.18], [-8.87, 6.48, 22.47], [-8.88, 3.28, 23.18], [-8.88, 6.48, 24.26], [-7.37, 3.25, 24.5], [-7.4, 5.25, 24.63], [-7.41, 1.24, 24.54], [-8.88, 3.17, 25.73], [-5.9, 6.48, 6.92], [-5.91, 3.24, 8.38], [-4.42, 0.0, 7.99], [-4.43, 2.03, 8.05], [-4.43, 4.46, 8.06], [-5.91, 0.0, 9.46], [-5.91, 3.24, 10.18], [-5.9, 6.49, 11.31], [-4.44, 3.24, 11.54], [-4.44, 5.19, 11.42], [-4.44, 1.3, 11.42], [-5.91, 3.24, 12.71], [-5.91, 0.0, 13.42], [-5.91, 3.24, 14.69], [-4.44, 0.0, 14.69], [-4.44, 1.97, 14.69], [-4.44, 4.51, 14.69], [-5.91, 0.0, 15.96], [-5.91, 3.24, 16.66], [-5.91, 0.0, 17.93], [-4.44, 3.24, 17.93], [-4.44, 5.22, 17.93], [-4.44, 1.27, 17.93], [-5.91, 3.24, 19.2], [-5.91, 0.0, 19.9], [-5.92, 3.23, 21.19], [-4.44, -0.02, 21.12], [-4.44, 1.96, 21.19], [-4.43, 4.52, 21.19], [-5.92, 6.48, 22.47], [-5.93, 3.26, 23.16], [-5.92, 6.48, 24.28], [-4.44, 3.25, 24.5], [-4.45, 5.25, 24.56], [-4.42, 1.24, 24.56], [-5.91, 3.16, 25.7], [-2.95, 6.48, 6.92], [-2.95, 3.24, 8.38], [-1.46, 0.0, 7.99], [-1.47, 2.03, 8.05], [-1.47, 4.46, 8.06], [-2.96, 0.0, 9.46], [-2.96, 3.24, 10.18], [-2.95, 6.49, 11.31], [-1.48, 3.24, 11.54], [-1.48, 5.19, 11.42], [-1.48, 1.3, 11.42], [-2.96, 3.24, 12.71], [-2.96, 0.0, 13.42], [-2.96, 3.24, 14.69], [-1.48, 0.0, 14.69], [-1.48, 1.97, 14.69], [-1.48, 4.51, 14.69], [-2.96, 0.0, 15.96], [-2.96, 3.24, 16.66], [-2.96, 0.0, 17.93], [-1.48, 3.24, 17.93], [-1.48, 5.22, 17.93], [-1.48, 1.27, 17.93], [-2.96, 3.24, 19.2], [-2.96, 0.0, 19.9], [-2.96, 3.22, 21.19], [-1.49, 6.47, 21.1], [-1.48, 1.96, 21.18], [-1.47, 4.52, 21.19], [-2.95, 0.0, 22.47], [-2.94, 3.22, 23.16], [-2.95, 0.01, 24.29], [-1.5, 3.23, 24.5], [-1.46, 5.25, 24.54], [-1.48, 1.23, 24.63], [-2.96, 3.33, 25.7], [-11.82, 6.48, 6.92], [-11.83, 3.24, 8.38], [-10.33, 0.0, 7.99], [-10.35, 2.03, 8.05], [-10.34, 4.46, 8.06], [-11.83, 0.0, 9.46], [-11.83, 3.24, 10.18], [-11.82, 6.49, 11.31], [-10.35, 3.24, 11.54], [-10.35, 5.19, 11.42], [-10.35, 1.3, 11.42], [0.0, 3.24, 12.71], [0.0, 0.0, 13.42], [0.0, 3.24, 14.69], [-10.35, 0.0, 14.69], [-10.35, 1.97, 14.69], [-10.35, 4.51, 14.69], [0.0, 0.0, 15.96], [0.0, 3.24, 16.66], [0.0, 0.0, 17.93], [-10.35, 3.24, 17.93], [-10.35, 5.22, 17.93], [-10.35, 1.27, 17.93], [0.0, 3.24, 19.2], [0.0, 0.0, 19.9], [-11.83, 3.23, 21.2], [-10.35, -0.01, 21.09], [-10.34, 1.96, 21.19], [-10.36, 4.53, 21.19], [-11.83, 0.01, 22.47], [-11.82, 3.21, 23.18], [-11.82, 0.01, 24.26], [-10.35, 3.24, 24.49], [-10.35, 5.25, 24.57], [-10.35, 1.24, 24.57], [-11.82, 3.31, 25.74], [-3.01, 1.99, 39.13], [-11.72, 1.24, 39.16], [-4.43, 6.49, 37.92], [-2.86, 4.26, 37.22], [-0.07, 5.47, 37.22], [-2.84, 1.16, 35.95], [-0.1, 2.08, 35.96], [-4.42, 3.24, 34.93], [-2.87, 5.42, 33.86], [-0.07, 4.31, 33.86], [-2.87, 2.18, 32.75], [-0.06, 1.07, 32.76], [-4.42, 6.49, 31.73], [-2.75, 4.44, 30.71], [-11.83, 5.45, 30.73], [-2.88, 0.98, 29.43], [-0.03, 2.2, 29.38], [-4.43, 3.25, 28.88], [-3.06, 5.01, 27.36], [-0.14, 4.5, 27.55], [-8.93, 5.24, 39.13], [-5.8, 4.48, 39.16], [-10.34, 3.24, 37.92], [-8.78, 1.01, 37.22], [-5.99, 2.23, 37.22], [-8.76, 4.41, 35.95], [-6.01, 5.32, 35.96], [-10.34, 6.49, 34.93], [-8.78, 2.18, 33.86], [-5.98, 1.07, 33.86], [-8.78, 5.42, 32.75], [-5.98, 4.31, 32.76], [-10.34, 3.24, 31.64], [-8.85, 1.04, 30.73], [-6.1, 2.05, 30.71], [-8.82, 4.29, 29.38], [-5.97, 5.52, 29.43], [-10.34, 6.49, 28.53], [-8.73, 1.99, 27.55], [-5.81, 1.49, 27.37]], "largest_force_eV_per_A": 0.072}, "notes_on_the_results": {"warnings": ["The Fermi level has reached r²SCAN's own conduction band, whose carriers hold it back, so the barriers are less sure. The edges are read just behind the relaxed atoms."]}, "run_times": ["structure search with the learned potential PET-MAD and D3 (184 atoms): 438 s on 16 vCPUs (AMD EPYC).", "r²SCAN+rVV10 potentials and edges of a bulk crystal in our DFT code (6 atoms): 4 s on 16 vCPUs (AMD EPYC).", "HSE06 band edges of a bulk crystal in our DFT code (6 atoms): 6 s on 16 vCPUs (AMD EPYC).", "r²SCAN+rVV10 relaxation of a slab in our DFT code, 3 runs (40 to 184 atoms): 60 to 712 s each on 16 vCPUs (AMD EPYC, Intel Xeon).", "r²SCAN+rVV10 single point of a slab in our DFT code (184 atoms): 946 s on 60 vCPUs (Intel Xeon).", "r²SCAN+rVV10 single point of a slab in our DFT code, 2 runs (40 to 144 atoms): 79 to 154 s each on 16 vCPUs (AMD EPYC)."]}